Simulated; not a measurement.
{"formula": "BaTi12S16", "space_group": "Cm", "property": "Bader charges", "method": {"name": "r²SCAN, with Bader's analysis of the density", "program": "our DFT code", "known_error": "In our tests on over 100 crystals, our DFT code's and VASP's mean charges of an element differed by 0.01 e in the median, and by about 0.3 e at most, in perchlorates, where our DFT code's match a calculation with all the electrons."}, "notes": ["Sites are numbered by element in the order of the structure's list, and are given only where an element's atoms differ by 0.05 e or more.", "A Bader charge is not an oxidation state: in a salt it's usually smaller, and in an alloy it also counts how the atoms share the space.", "Our own script averages the atoms' charges, and gives any maximum of the density on a bond between two like atoms of a non-metal or metalloid to those atoms.", "Electrons between the atoms, as in an electride, count as an atom's unless the density has a maximum there."], "structure": {"cell": {"a": 18.901, "b": 6.858, "c": 9.451, "beta": 120}, "sites": [["Ba", "2a", -0.0004, 0, 0], ["Ti", "2a", 0.0673, 0, 0.4877], ["Ti", "2a", 0.1771, 0, 0.8644], ["Ti", "2a", 0.2565, 0, 0.6482], ["Ti", "2a", 0.5676, 0, 0.4862], ["Ti", "2a", 0.675, 0, 0.8628], ["Ti", "2a", 0.7552, 0, 0.6446], ["Ti", "4b", 0.2452, 0.2527, 0.3551], ["Ti", "4b", 0.3216, 0.247, 0.1335], ["Ti", "4b", 0.4323, 0.2482, 0.5079], ["S", "2a", 0.0239, 0, 0.6892], ["S", "2a", 0.1553, 0, 0.3585], ["S", "2a", 0.3218, 0, 0.9515], ["S", "2a", 0.3327, 0, 0.3326], ["S", "2a", 0.5235, 0, 0.6887], ["S", "2a", 0.6541, 0, 0.3552], ["S", "2a", 0.8198, 0, 0.9504], ["S", "2a", 0.8334, 0, 0.3317], ["S", "4b", 0.1664, 0.25, 0.6656], ["S", "4b", 0.1758, 0.2495, 0.0467], ["S", "4b", 0.3475, 0.2506, 0.6465], ["S", "4b", 0.4758, 0.2502, 0.3034]], "relaxed_in": "r²SCAN", "starting_structure": "a guess, made by putting other elements into another crystal's structure, and relaxing or resizing it with learned potentials"}, "values": {"mean_charges_e": {"Ba": 1.62, "Ti": 1.58, "S": -1.29}, "charges_of_unlike_sites_e": {"S1": -1.29, "S2": -1.3, "S3": -1.22, "S4": -1.39, "S5": -1.22, "S6": -1.22, "S7": -1.3, "S8": -1.38, "S9": -1.38, "S10": -1.26, "S11": -1.26, "S12": -1.26}, "mean_basin_volumes_Å3": {"Ba": 29.6, "Ti": 9.5, "S": 23.6}}, "ground_state": {"method": "r²SCAN", "program": "our DFT code", "energy_above_hull_meV_per_atom": 0, "magnetic_order": "none"}, "run_times": {"this_property": ["Our DFT code, r²SCAN single point with Bader charges (29 atoms, 192 k-points): 34 s on 16 vCPUs (AMD EPYC)."]}}